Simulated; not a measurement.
{"series": "Adsorption of the compounds MMe3 on β-Si₃N₄(0001) with 6.0 Cl and 6.0 NH per nm²", "what_changes": "the central atom M", "about": "These values are gathered from the members' own records, and the series may have further members that aren't given here. A pair of members is compared in the methods that have both. The methods disagree on it if two put it in opposite orders, each by more than any stated margin, and it's otherwise too close to tell if one is within that margin. Signs are counted likewise. A percentage is null where the mean size is within the margin. Agreement between methods doesn't show that they're right.", "quantities": [{"quantity": "adsorption energy, in eV", "methods_and_checks": ["Plane-wave PAW DFT, with one adsorbate in a periodic slab's cell. A learned potential proposed the poses, r²SCAN+rVV10 relaxed the best, and the other functionals took its lowest structure, which they relaxed again on metals and left as it was elsewhere, so another form may be lower in them. Each value is for the lowest structure found in which the adsorbate stays whole, counted from the clean slab and the free adsorbate, and is negative for binding. A member that reacted in every start, or in effect in its lowest structure, is missing. Reactions weren't searched for and no barrier was calculated, so a member with no remark on a lower product may be only metastable too. Members can also differ in their cell, as each one's coverage shows, and unlike surfaces in their slab's thickness and in how fully they're ended."], "members": [{"member": "AlMe3", "note": "0.7 per nm²; Al partly bonded to the surface's Cl at 2.89 Å; counted from the monomer, though its vapour can be largely dimers; the search also met a lower product of a reaction, at -1.29 eV in r²SCAN+rVV10; its class is unchecked against measurements", "r²SCAN+rVV10": -0.38, "rev-vdW-DF2": -0.35, "RPBE-D3": -0.34, "HSE06-D3": -0.46, "ωB97M-V": -0.42}, {"member": "GaMe3", "note": "0.7 per nm²; no bond to the surface; the search also met a lower product of a reaction, at -1.01 eV in r²SCAN+rVV10; its class is unchecked against measurements", "r²SCAN+rVV10": -0.37, "rev-vdW-DF2": -0.33, "RPBE-D3": -0.39, "HSE06-D3": -0.43, "ωB97M-V": -0.42}, {"member": "InMe3", "note": "0.7 per nm²; no bond to the surface; the search also met a lower product of a reaction, at -1.33 eV in r²SCAN+rVV10; its class is unchecked against measurements", "r²SCAN+rVV10": -0.45, "rev-vdW-DF2": -0.37, "RPBE-D3": -0.44, "HSE06-D3": -0.52, "ωB97M-V": -0.49}], "agreement": {"margin": 0.05, "all methods": {"on_each_member's_sign": {"agree": 3, "disagree": 0}, "on_each_pair's_order": {"agree": 0, "disagree": 0, "too_close_to_tell": 3}}, "rev-vdW-DF2 against r²SCAN+rVV10": {"on_each_member's_sign": {"agree": 3, "disagree": 0}, "on_each_pair's_order": {"agree": 0, "disagree": 0, "too_close_to_tell": 3}, "mean_difference": 0.05, "mean_absolute_difference_as_percent_of_the_mean_size": 12.5, "mean_absolute_difference_in_changes_between_members_as_percent_of_their_mean_size": 62.5}, "RPBE-D3 against r²SCAN+rVV10": {"on_each_member's_sign": {"agree": 3, "disagree": 0}, "on_each_pair's_order": {"agree": 1, "disagree": 0, "too_close_to_tell": 2}, "mean_difference": 0.01, "mean_absolute_difference_as_percent_of_the_mean_size": 5.8, "mean_absolute_difference_in_changes_between_members_as_percent_of_their_mean_size": 75.0}, "HSE06-D3 against r²SCAN+rVV10": {"on_each_member's_sign": {"agree": 3, "disagree": 0}, "on_each_pair's_order": {"agree": 2, "disagree": 0, "too_close_to_tell": 1}, "mean_difference": -0.07, "mean_absolute_difference_as_percent_of_the_mean_size": 17.5, "mean_absolute_difference_in_changes_between_members_as_percent_of_their_mean_size": 25.0}, "ωB97M-V against r²SCAN+rVV10": {"on_each_member's_sign": {"agree": 3, "disagree": 0}, "on_each_pair's_order": {"agree": 2, "disagree": 0, "too_close_to_tell": 1}, "mean_difference": -0.0433, "mean_absolute_difference_as_percent_of_the_mean_size": 10.8, "mean_absolute_difference_in_changes_between_members_as_percent_of_their_mean_size": 12.5}}}]}